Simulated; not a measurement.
{"material": "P4₂/mnm SnO₂(110) on P6₃/mmc InGaO₃(10-12)", "family": "junctions of semiconductors and insulators", "design": {"substrate": "InGaO3", "film": "SnO2", "fit": 1}, "method": "One abrupt interface between two stoichiometric slabs in vacuum, at 0 K, with the film strained to the substrate. Each crystal was relaxed beforehand in r²SCAN+rVV10 in VASP. The learned potential PET-MAD ranked its faces and endings, and with D3 chose the arrangement, and but for a ferromagnet set the film's thinning and inner displacements and each slab's far face, which DFT holds as they are. r²SCAN+rVV10 in our DFT code (PAW, 480 eV, dipole correction) relaxed up to 6 Å on each side of the interface, and the same atoms of each slab alone, for up to three pairs of endings. The values are those of the pair with the highest work of separation less what its two cuts cost in the potential. Band edges are those of the unstrained bulk crystals in HSE06, plus any spin–orbit shift from r²SCAN in VASP, lined up by the atoms' potentials in each slab's middle, and followed to the interface along any field there.", "check_against_measurements": {"summary": "The valence offsets were compared with published measurements on 103 pairs, whatever face was measured, and the conduction offsets on 40, many of them derived from measured gaps. They were 0.91 and 0.93 eV off (root mean square). Half of the valence offsets were within 0.38 eV, but 19 missed by over 1 eV, and the worst by 3.9 eV. Sorted afterwards, those with a face that is said to be made neutral by a partly filled plane, or with a warning of a field, did no better than predicting no change, and those with a gap of over 6 eV were about 1.2 eV off. The work and the dipole are unchecked. About a fifth of the library was added after this comparison: most of its magnets, ordered alloys and semimetals, every crystal of over 24 atoms, and those with Pr, Nd or a noble gas.", "properties": {"valence offset": {"bar": "missed, with a mean error in a change of 0.92 eV, against a bar of 0.35 and 1.76 for predicting no change", "least_change_taken_as_resolved": "0.95 eV"}, "conduction offset": {"bar": "missed, with a mean error in a change of 0.70 eV, against a bar of 0.35 and 1.42 for predicting no change", "least_change_taken_as_resolved": "0.95 eV"}}}, "warnings": ["Nothing tests whether the two crystals would react, or whether this interface could be grown. Other faces, endings or oxygen contents can give very different values."], "caution": "Some of these results are doubtful; see the notes after them.", "substrate": {"formula": "InGaO3", "space_group": "P6_3/mmc", "lattice_lengths_A": [3.322, 3.322, 12.027], "face": "(10-12)", "cells_in_the_ending": 1, "outer_planes_before_relaxing": "O₂, GaO at 0.9 Å, In₂ at 1.3 Å, GaO at 1.7 Å", "hse06_gap_eV": 3.3, "spin_orbit_coupling_included": true, "bare_ionisation_energy_eV": 9.21, "bare_electron_affinity_eV": 5.92}, "film": {"formula": "SnO2", "space_group": "P4_2/mnm", "lattice_lengths_A": [4.752, 4.752, 3.205], "face": "(110)", "cells_in_the_ending": 1, "outer_planes_before_relaxing": "O, Sn₂O₂ at 1.3 Å, O at 2.6 Å", "hse06_gap_eV": 2.85, "spin_orbit_coupling_included": true, "bare_ionisation_energy_eV": 8.95, "bare_electron_affinity_eV": 6.09}, "fit": "2 cells of SnO₂(110) on 1 of InGaO₃(10-12), with [001] along [1-210], in 44.3 Å² and 142 atoms; the film is strained by +3.6% and −0.8% in the plane and −1.0% along its normal", "values": {"valence_offset_eV": -0.39, "conduction_offset_eV": -0.83, "work_of_separation_J_per_m2": 2.36, "shortest_distance_across_A": 1.99, "interface_dipole_eV": -0.66, "alignment": "staggered (type II), with the lower conduction edge in SnO₂ and the higher valence edge in InGaO₃"}, "standard_errors": {}, "definitions": {"valence_offset_eV": "The film's valence edge less the substrate's.", "conduction_offset_eV": "The film's conduction edge less the substrate's.", "work_of_separation_J_per_m2": "The energy to part the interface into two relaxed slabs, with the film still strained.", "shortest_distance_across_A": "The shortest distance between an atom of the substrate and one of the film.", "interface_dipole_eV": "How far joining raises the film's levels against the substrate's, from where a common vacuum level puts them."}, "search": ["the learned potential PET-MAD, with D3's dispersion, relaxed 32 placings, and has a work of separation of 2.20 J/m² for this one", "InGaO₃ ends, before relaxing and in one cell of its face, in O₂, GaO at 0.9 Å, In₂ at 1.3 Å, GaO at 1.7 Å", "SnO₂ ends, before relaxing and in one cell of its face, in O, Sn₂O₂ at 1.3 Å, O at 2.6 Å"], "other_endings": [], "bonding": "shortest distance across 1.99 Å (Sn–O, the film's atom first); contacts within 1.17 times their covalent radii and 0.7 Å of both atoms' shortest: Sn–O 4.5 per nm² at 1.99–2.07 Å, O–In 4.5 per nm² at 2.09–2.18 Å", "structure": {"cell_A": [[3.322, 0.0, 0.0], [0.0, 13.332, 0.0], [0.0, 0.0, 51.2]], "symbols": "O O Ga O In In O Ga O O O O Ga O In In O Ga O O O O Ga O In In O Ga O O O O Ga O In In O Ga O O O O Ga O In In O Ga O O O O Ga O In In O Ga O O O O Ga O In In O Ga O O O Sn Sn O O O O Sn Sn O O O O Sn Sn O O O O Sn Sn O O O O Sn Sn O O O O Sn Sn O O O O Sn Sn O O O O Sn Sn O O O O Sn Sn O O O O Sn Sn O O O O Sn Sn O O O O Sn Sn O O O", "substrate_atoms": 70, "positions_from_the_learned_potential_A": [[1.64, 6.36, 6.69], [1.66, 2.35, 6.98], [0.0, 2.12, 7.64], [3.32, 10.96, 7.46], [3.31, 5.93, 7.73], [1.66, 12.19, 8.11], [3.32, 0.28, 8.29], [0.0, 9.48, 8.58], [3.32, 7.76, 9.16], [0.0, 3.12, 9.28], [1.66, 10.02, 9.34], [1.67, 5.36, 9.25], [1.66, 3.62, 10.08], [1.66, 12.45, 10.26], [1.66, 7.05, 10.53], [0.0, 0.51, 10.56], [1.66, 1.82, 10.97], [1.66, 10.68, 11.12], [1.66, 8.87, 11.81], [1.66, 4.42, 11.85], [0.0, 11.05, 11.91], [3.32, 6.61, 11.85], [3.32, 4.83, 12.72], [0.0, 0.34, 12.74], [0.0, 8.37, 13.15], [1.66, 1.7, 13.15], [3.32, 3.06, 13.56], [0.0, 11.91, 13.59], [0.0, 10.14, 14.43], [0.0, 5.65, 14.45], [1.66, 12.32, 14.45], [1.66, 7.83, 14.47], [1.66, 6.07, 15.32], [1.66, 1.58, 15.34], [1.66, 9.61, 15.75], [0.0, 2.94, 15.75], [1.66, 4.3, 16.16], [1.66, 13.15, 16.18], [1.66, 11.38, 17.02], [1.66, 6.9, 17.05], [0.0, 0.23, 17.05], [3.32, 9.07, 17.07], [3.32, 7.31, 17.91], [0.0, 2.82, 17.93], [0.0, 10.85, 18.34], [1.66, 4.18, 18.34], [3.32, 5.55, 18.75], [0.0, 1.06, 18.78], [0.0, 12.61, 19.73], [3.32, 8.14, 19.61], [1.66, 1.53, 19.61], [1.66, 10.32, 19.53], [1.66, 8.63, 20.48], [1.66, 4.09, 20.59], [1.66, 11.88, 21.06], [3.32, 5.56, 20.89], [1.65, 6.84, 21.28], [1.67, 2.32, 21.34], [1.69, 0.57, 22.18], [1.65, 9.68, 22.01], [0.01, 2.59, 22.35], [3.31, 11.72, 22.51], [3.31, 9.98, 23.34], [3.31, 5.46, 23.07], [0.01, 0.25, 23.44], [1.64, 7.01, 23.41], [3.3, 8.16, 23.66], [3.31, 3.82, 23.78], [1.64, 3.43, 24.57], [1.64, 10.32, 24.5], [1.63, 3.47, 44.51], [1.63, 6.8, 43.11], [3.29, 3.46, 43.38], [3.29, 8.03, 43.37], [3.29, 5.57, 43.36], [1.63, 3.47, 41.94], [1.63, 6.8, 41.13], [1.63, 10.13, 39.91], [3.29, 6.8, 39.83], [3.29, 4.76, 39.87], [3.29, 8.84, 39.86], [1.63, 6.8, 38.6], [1.63, 10.14, 37.84], [1.63, 6.8, 36.56], [3.3, 10.13, 36.56], [3.29, 8.08, 36.56], [3.29, 5.52, 36.55], [1.63, 10.13, 35.27], [1.63, 6.8, 34.51], [1.63, 10.13, 33.23], [3.3, 6.8, 33.23], [3.29, 4.75, 33.23], [3.29, 8.85, 33.23], [1.63, 6.8, 31.95], [1.63, 10.14, 31.19], [1.63, 6.8, 29.93], [3.29, 10.13, 29.87], [3.29, 8.08, 29.92], [3.29, 5.5, 29.94], [1.63, 10.16, 28.59], [1.63, 6.76, 27.93], [1.62, 10.13, 26.49], [3.29, 6.79, 26.64], [3.29, 4.68, 26.59], [3.29, 8.85, 26.63], [1.63, 6.58, 25.46], [1.63, 10.14, 44.51], [1.63, 0.13, 43.11], [3.29, 10.13, 43.38], [3.29, 1.36, 43.37], [3.29, 12.23, 43.36], [1.63, 10.13, 41.94], [1.63, 0.14, 41.13], [1.63, 3.47, 39.91], [3.29, 0.13, 39.83], [3.29, 11.43, 39.87], [3.29, 2.17, 39.86], [1.63, 0.13, 38.6], [1.63, 3.47, 37.84], [1.63, 0.14, 36.56], [3.3, 3.47, 36.56], [3.29, 1.42, 36.56], [3.29, 12.19, 36.55], [1.63, 3.47, 35.27], [1.63, 0.14, 34.51], [1.63, 3.47, 33.23], [3.3, 0.14, 33.23], [3.29, 11.42, 33.23], [3.29, 2.19, 33.23], [1.63, 0.13, 31.95], [1.63, 3.47, 31.19], [1.64, 0.13, 29.92], [3.29, 3.47, 29.94], [3.3, 1.42, 29.9], [3.3, 12.19, 29.87], [1.63, 3.43, 28.66], [1.66, 0.19, 27.84], [1.62, 3.45, 26.65], [0.01, 0.12, 26.64], [3.27, 11.46, 26.6], [3.27, 2.15, 26.53], [1.42, 0.22, 25.07]], "relaxed_positions_A": [[1.64, 6.36, 6.69], [1.66, 2.35, 6.98], [0.0, 2.12, 7.64], [3.32, 10.96, 7.46], [3.31, 5.93, 7.73], [1.66, 12.19, 8.11], [3.32, 0.28, 8.29], [0.0, 9.48, 8.58], [3.32, 7.76, 9.16], [0.0, 3.12, 9.28], [1.66, 10.02, 9.34], [1.67, 5.36, 9.25], [1.66, 3.62, 10.08], [1.66, 12.45, 10.26], [1.66, 7.05, 10.53], [0.0, 0.51, 10.56], [1.66, 1.82, 10.97], [1.66, 10.68, 11.12], [1.66, 8.87, 11.81], [1.66, 4.42, 11.85], [0.0, 11.05, 11.91], [3.32, 6.61, 11.85], [3.32, 4.83, 12.72], [0.0, 0.34, 12.74], [0.0, 8.37, 13.15], [1.66, 1.7, 13.15], [3.32, 3.06, 13.56], [0.0, 11.91, 13.59], [0.0, 10.14, 14.43], [0.0, 5.65, 14.45], [1.66, 12.32, 14.45], [1.66, 7.83, 14.47], [1.66, 6.07, 15.32], [1.66, 1.58, 15.34], [1.66, 9.61, 15.75], [0.0, 2.94, 15.75], [1.66, 4.3, 16.16], [1.66, 13.15, 16.18], [1.66, 11.38, 17.02], [1.66, 6.9, 17.05], [0.0, 0.23, 17.05], [3.32, 9.07, 17.07], [3.32, 7.31, 17.91], [0.0, 2.82, 17.93], [0.0, 10.85, 18.34], [1.66, 4.18, 18.34], [3.32, 5.55, 18.75], [0.0, 1.06, 18.78], [0.0, 12.61, 19.73], [3.32, 8.14, 19.62], [1.66, 1.53, 19.62], [1.66, 10.32, 19.54], [1.66, 8.63, 20.48], [1.66, 4.08, 20.6], [1.66, 11.87, 21.06], [3.32, 5.55, 20.89], [1.66, 6.84, 21.27], [1.67, 2.31, 21.34], [1.69, 0.56, 22.18], [1.65, 9.67, 22.02], [0.01, 2.58, 22.36], [3.32, 11.72, 22.52], [3.3, 9.98, 23.34], [3.31, 5.46, 23.07], [0.02, 0.25, 23.44], [1.64, 7.02, 23.41], [3.31, 8.17, 23.69], [3.31, 3.82, 23.77], [1.64, 3.43, 24.57], [1.63, 10.34, 24.51], [1.63, 3.47, 44.51], [1.63, 6.79, 43.11], [3.29, 3.46, 43.38], [3.29, 8.02, 43.36], [3.29, 5.57, 43.36], [1.63, 3.46, 41.94], [1.63, 6.8, 41.12], [1.63, 10.13, 39.91], [3.29, 6.8, 39.82], [3.29, 4.76, 39.86], [3.29, 8.83, 39.86], [1.63, 6.8, 38.59], [1.63, 10.13, 37.83], [1.63, 6.8, 36.55], [3.29, 10.13, 36.55], [3.29, 8.08, 36.55], [3.29, 5.52, 36.55], [1.63, 10.13, 35.27], [1.63, 6.8, 34.51], [1.63, 10.13, 33.23], [3.29, 6.8, 33.23], [3.29, 4.75, 33.23], [3.29, 8.85, 33.22], [1.63, 6.8, 31.94], [1.63, 10.13, 31.18], [1.63, 6.8, 29.93], [3.29, 10.13, 29.86], [3.29, 8.09, 29.93], [3.29, 5.5, 29.94], [1.63, 10.16, 28.58], [1.63, 6.77, 27.93], [1.62, 10.13, 26.48], [3.29, 6.8, 26.63], [3.29, 4.69, 26.6], [3.28, 8.85, 26.63], [1.63, 6.57, 25.45], [1.63, 10.13, 44.51], [1.63, 0.13, 43.11], [3.29, 10.13, 43.38], [3.29, 1.36, 43.36], [3.29, 12.23, 43.36], [1.63, 10.13, 41.94], [1.63, 0.13, 41.12], [1.63, 3.46, 39.91], [3.29, 0.13, 39.82], [3.29, 11.43, 39.86], [3.29, 2.17, 39.86], [1.63, 0.13, 38.59], [1.63, 3.47, 37.83], [1.63, 0.13, 36.55], [3.29, 3.47, 36.55], [3.29, 1.42, 36.55], [3.29, 12.18, 36.55], [1.63, 3.46, 35.27], [1.63, 0.13, 34.51], [1.63, 3.47, 33.23], [3.29, 0.13, 33.23], [3.29, 11.41, 33.23], [3.29, 2.18, 33.22], [1.63, 0.13, 31.94], [1.63, 3.47, 31.18], [1.64, 0.13, 29.91], [3.29, 3.47, 29.93], [3.3, 1.42, 29.9], [3.3, 12.19, 29.87], [1.63, 3.42, 28.65], [1.64, 0.19, 27.84], [1.62, 3.45, 26.64], [-0.01, 0.12, 26.63], [3.27, 11.47, 26.61], [3.27, 2.15, 26.53], [1.45, 0.22, 25.08]], "largest_force_eV_per_A": 0.07}, "notes_on_the_results": {"known_limit": "An outer plane is only partly filled on InGaO₃(10-12) (which keeps O₂ of a plane of O₄). Such a face's bare levels may be far from a real surface's, and so may the line-up where the crystals hardly bond. The comparison with measurements didn't count these among its partly filled polar planes. The crystals have begun to react or mix, which the values include, where atoms have lost at least half of their shortest bonds to their own crystal and are bonded to the other: 1 O of InGaO₃ (from In to Sn).", "warnings": ["Alone, the slab of InGaO₃ has states deep in its gap, as a face that isn't fully reconstructed does. Its bare levels, the dipole and the work may therefore be far from a real surface's.", "The interface has rearranged, moving an atom of O in InGaO₃ by 2.5 Å. The work includes that, and another search could end elsewhere."]}, "run_times": ["structure search with the learned potential PET-MAD and D3 (142 atoms): 408 s on 16 vCPUs (AMD EPYC).", "r²SCAN+rVV10 potentials and edges of a bulk crystal in our DFT code, 2 runs (6 to 10 atoms): 6 s each on 16 vCPUs (AMD EPYC, Intel Xeon).", "HSE06 band edges of a bulk crystal in our DFT code, 2 runs (6 to 10 atoms): 5 to 8 s each on 16 vCPUs (AMD EPYC).", "r²SCAN+rVV10 relaxation of a slab in our DFT code, 3 runs (70 to 142 atoms): 79 to 518 s each on 16 vCPUs (AMD EPYC, Intel Xeon).", "r²SCAN+rVV10 single point of a slab in our DFT code, 3 runs (70 to 142 atoms): 48 to 197 s each on 16 vCPUs (AMD EPYC, Intel Xeon)."]}